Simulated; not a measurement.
{"property": "wetting of a surface by a metal: the energies of its first pseudomorphic layers", "metal": "Pt", "substrate": "bare θ-TaN(0001), ending in Ta", "series": ["Whole layers on bare θ-TaN(0001), ending in Ta, by the metal", "Whole layers of Pt, by the substrate"], "slab": "The slab was cut from the bulk crystal, with 7 atomic layers, and Ta outermost on both sides. The lowest 3 are held at the bulk's places. Its cell has 7 atoms. θ-TaN has the structure of WC, and isn't the usual hexagonal phase, ε. Barrier films are mostly cubic or amorphous.", "method": "Plane-wave PAW DFT, with a dipole correction, a 16×16 k-mesh and 0.15 eV of Gaussian smearing, from which the energies are extrapolated to none. r²SCAN+rVV10 (cutoff 570 eV) chose the structures. PBEsol (510 eV), rev-vdW-DF2 (510 eV) and RPBE (510 eV) relaxed those again wherever they give a value, with no wider search. All are on r²SCAN+rVV10's lattice. In the DFT code each final energy had a search for lower electronic states with collinear spins, which doesn't try every magnetic order. There is no spin–orbit, zero-point or thermal term, and no vibrations were calculated. The free atom is in each method's lowest state, which needn't be the real atom's.", "search": "Each layer has one atom in the face's smallest cell. It was relaxed from several symmetric places on each of the lowest stacks so far. Each method then relaxed the best again from a shifted start with no symmetry, while the other places may be saddles. The face's smallest cell allows nothing with a longer period, such as a slightly denser or looser layer, a dislocation, a ripple, or an alloy or antiferromagnetic order within a layer, any of which could lie lower. The clean face is unreconstructed too, which favours wetting where the real one reconstructs.", "definitions": "A layer's energy is the best stack's with it less the best without it, for each atom, over the unstrained bulk metal. If the first is negative, a whole layer is lower than large islands on this bare surface, so the metal wets it in equilibrium. If it's positive, this pseudomorphic layer alone doesn't wet.", "known_errors": "This method missed our own mark against measurements. In r²SCAN+rVV10 the first layer's sign gave the observed growth in 29 of 35 pairs, and wrongly said 'wets' in 1 and 'does not wet' in 5, while guessing that metals alone are wetted gets 29. Most of the latter misses are cobalt's. Real growth needn't be in equilibrium, and no nitride or carbide was among those pairs. On twelve of their own faces, metals' layers, which should be zero, were within 0.04 eV of it (about 1% of their cohesive energies). The smallest cell can hold a layer that isn't stable. ", "doubts": ["Some of these results are doubtful; see the notes after them."], "layers'_energies_over_the_bulk_metal_eV": {"layer 1": {"r²SCAN+rVV10": -1.49, "PBEsol": -1.44, "rev-vdW-DF2": -1.47, "RPBE": -1.49}, "layer 2": {"r²SCAN+rVV10": 0.17, "PBEsol": 0.19, "rev-vdW-DF2": 0.11, "RPBE": 0.03}, "layer 3": {"r²SCAN+rVV10": 0.3, "PBEsol": 0.31, "rev-vdW-DF2": 0.28, "RPBE": 0.25}}, "agreement_on_the_sign": {"layer 1": "all 4 methods agree", "layer 2": "too close to tell, as a value is within 0.04 eV of zero", "layer 3": "all 4 methods agree"}, "first_layer's_change_of_the_surface_energy_J_per_m2": {"r²SCAN+rVV10": -3.22, "PBEsol": -3.11, "rev-vdW-DF2": -3.16, "RPBE": -3.21}, "first_layer's_binding_against_free_atoms_eV": {"r²SCAN+rVV10": 7.6, "PBEsol": 7.86, "rev-vdW-DF2": 7.37, "RPBE": 6.32}, "free_atom's_unpaired_electrons": {"r²SCAN+rVV10": 2.0, "PBEsol": 2.0, "rev-vdW-DF2": 2.0, "RPBE": 2.0}, "bulk_metal_cohesive_energy_eV": {"r²SCAN+rVV10": 6.11, "PBEsol": 6.41, "rev-vdW-DF2": 5.9, "RPBE": 4.83}, "in_r²SCAN+rVV10": {"surface_cell_ang": [[2.537, -1.465], [0.0, 2.93]], "bulk_metal": "fcc, with a = 3.926 Å", "principal_strains_of_the_layers_percent": {"against its own fcc (111)": [5.6, 5.6]}, "clean_slab": {"work_function_eV": 5.23}, "with 1 layer": {"neighbours_beneath_from_the_first_layer_up": ["3 Ta at 2.68 Å, and straight above N at a depth of 3.55 Å"], "top_layer's_other_places_over_this_one_eV": {"3 Ta at 2.72 Å": 0.26, "1 Ta at 2.42 Å, and straight above Ta at a depth of 2.42 Å": 0.89}, "bader_charges_from_the_first_layer_up_e": [-0.62], "Hirshfeld_moments_from_the_first_layer_up_muB": [0.0], "top_layer's_d_band_centre_within_-10_to_8_eV_of_the_Fermi_level_eV": -3.09, "work_function_eV": 4.36, "atoms_ang": ["Ta 0.000 0.000 2.000", "N 0.846 1.465 3.440", "Ta 0.000 0.000 4.880", "N 0.846 1.465 6.323", "Ta 0.000 0.001 7.766", "N 0.845 1.466 9.191", "Ta -0.001 0.001 10.656", "Pt 0.845 -1.463 12.738"]}, "with 2 layers": {"neighbours_beneath_from_the_first_layer_up": ["3 Ta at 2.70 Å, and straight above N at a depth of 3.58 Å", "3 Pt at 2.84 Å, and straight above Ta at a depth of 4.38 Å"], "bader_charges_from_the_first_layer_up_e": [-0.49, -0.13], "Hirshfeld_moments_from_the_first_layer_up_muB": [0.0, 0.0], "top_layer's_d_band_centre_within_-10_to_8_eV_of_the_Fermi_level_eV": -1.83, "work_function_eV": 5.82, "atoms_ang": ["Ta 0.000 0.000 2.000", "N 0.846 1.465 3.440", "Ta 0.000 0.000 4.880", "N 0.846 1.465 6.317", "Ta 0.000 0.000 7.768", "N 0.846 1.465 9.180", "Ta 0.000 0.000 10.651", "Pt 0.846 -1.465 12.755", "Pt 2.537 -4.395 15.035"]}, "with 3 layers": {"neighbours_beneath_from_the_first_layer_up": ["3 Ta at 2.72 Å, and straight above N at a depth of 3.60 Å", "3 Pt at 2.81 Å, and straight above Ta at a depth of 4.38 Å", "3 Pt at 2.73 Å"], "bader_charges_from_the_first_layer_up_e": [-0.54, -0.01, -0.05], "Hirshfeld_moments_from_the_first_layer_up_muB": [0.05, 0.37, 0.44], "top_layer's_d_band_centre_within_-10_to_8_eV_of_the_Fermi_level_eV": -2.1, "work_function_eV": 5.74, "atoms_ang": ["Ta 0.000 0.000 2.000", "N 0.846 1.465 3.440", "Ta 0.000 0.000 4.880", "N 0.846 1.465 6.318", "Ta 0.000 0.000 7.767", "N 0.846 1.465 9.182", "Ta 0.000 0.000 10.650", "Pt 0.846 -1.465 12.780", "Pt 2.538 -4.395 15.027", "Pt 4.229 -7.325 17.176"]}}, "notes_on_the_results": {"doubts": ["The program questioned the state or energy of the free atom in PBEsol (fractionally_occupied_shell) and the free atom in rev-vdW-DF2 (fractionally_occupied_shell).", "The clean slab is magnetic in r²SCAN+rVV10, which may be an artefact, and the energies there include whatever of that magnetism the metal quenches."]}, "run_times": ["r²SCAN+rVV10 relaxation of a clean slab (7 atoms): 147 s on 16 vCPUs (AMD EPYC).", "r²SCAN+rVV10 relaxation of whole layers, with the search for lower states, in the DFT code, 25 runs (8 to 10 atoms): 150 to 891 s each on 8 vCPUs (AMD EPYC).", "r²SCAN+rVV10 relaxation of whole layers from a shifted start, with no symmetry, in the DFT code, 3 runs (8 to 10 atoms): 187 to 269 s each on 8 vCPUs (AMD EPYC).", "PBEsol relaxation of a clean slab (7 atoms): 6 s on 16 vCPUs (AMD EPYC).", "PBEsol relaxation of whole layers, with the search for lower states, in the DFT code, 3 runs (8 to 10 atoms): 91 to 234 s each on 8 vCPUs (AMD EPYC).", "PBEsol relaxation of whole layers from a shifted start, with no symmetry, in the DFT code, 3 runs (8 to 10 atoms): 34 to 40 s each on 8 vCPUs (AMD EPYC).", "rev-vdW-DF2 relaxation of a clean slab (7 atoms): 6 s on 16 vCPUs (AMD EPYC).", "rev-vdW-DF2 relaxation of whole layers, with the search for lower states, in the DFT code, 3 runs (8 to 10 atoms): 97 to 271 s each on 8 vCPUs (AMD EPYC).", "rev-vdW-DF2 relaxation of whole layers from a shifted start, with no symmetry, in the DFT code, 3 runs (8 to 10 atoms): 30 to 54 s each on 8 vCPUs (AMD EPYC).", "RPBE relaxation of a clean slab (7 atoms): 6 s on 16 vCPUs (AMD EPYC).", "RPBE relaxation of whole layers, with the search for lower states, in the DFT code, 3 runs (8 to 10 atoms): 107 to 231 s each on 8 vCPUs (AMD EPYC).", "RPBE relaxation of whole layers from a shifted start, with no symmetry, in the DFT code, 3 runs (8 to 10 atoms): 37 to 156 s each on 8 vCPUs (AMD EPYC).", "r²SCAN+rVV10 single point of a clean slab, with the search for lower states, in the DFT code (7 atoms): 174 s on 16 vCPUs (AMD EPYC).", "r²SCAN+rVV10 states of a free atom in the DFT code (1 atoms): 323 s on 8 vCPUs (AMD EPYC).", "r²SCAN+rVV10 relaxation of a bulk metal in the DFT code (1 atoms): 10 s on 8 vCPUs (AMD EPYC).", "PBEsol single point of a clean slab, with the search for lower states, in the DFT code (7 atoms): 39 s on 16 vCPUs (AMD EPYC).", "PBEsol states of a free atom in the DFT code (1 atoms): 22 s on 8 vCPUs (AMD EPYC).", "PBEsol relaxation of a bulk metal in the DFT code (1 atoms): 7 s on 8 vCPUs (AMD EPYC).", "rev-vdW-DF2 single point of a clean slab, with the search for lower states, in the DFT code (7 atoms): 39 s on 16 vCPUs (AMD EPYC).", "rev-vdW-DF2 states of a free atom in the DFT code (1 atoms): 52 s on 8 vCPUs (AMD EPYC).", "rev-vdW-DF2 relaxation of a bulk metal in the DFT code (1 atoms): 14 s on 8 vCPUs (AMD EPYC).", "RPBE single point of a clean slab, with the search for lower states, in the DFT code (7 atoms): 40 s on 16 vCPUs (AMD EPYC).", "RPBE states of a free atom in the DFT code (1 atoms): 31 s on 8 vCPUs (AMD EPYC).", "RPBE relaxation of a bulk metal in the DFT code (1 atoms): 9 s on 8 vCPUs (AMD EPYC)."]}